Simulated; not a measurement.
{"reaction": "Ru(C2H5)Cp(CO)2 + SiH(OSiH3)3 → Ru(Si(OSiH3)3)Cp(CO)2 + C2H6", "site": "SiH(OSiH3)3 stands for a hydride. The surface is silica.", "what": "Exchange. It breaks Ru–C and H–Si, and makes Ru–Si and H–C.", "abbreviations": {"Cp": "cyclopentadienyl, C5H5"}, "about": "In area-selective deposition, unwanted growth often starts at a few sites or flaws of the surface that should stay bare. This is one first reaction at such a site, of a precursor, a fragment of one, an inhibitor, a co-reactant or a by-product. The second reactant is a small molecule that stands for one site of a surface, and its other groups only cap the bonds that would go on into the solid. It's free in the gas, so it lacks the solid's stiffness, crowding and neighbouring sites, and a cap that bends round and binds can set a value or a trend. Each molecule is taken as a monomer, though some dimerise, as many of Al's do. The entropies and rates are those of two free molecules, so they don't give a chance of sticking to a surface. The reaction was listed by rule, so the same pair may react faster in another way, and its molecules may never have been made. A complex may be held by a cap, and needn't be the lowest. Formulas show which atoms were joined at the start, and no multiple bonds.", "method": {"program": "PySCF 2.15.1, in Gaussian basis sets with density fitting. Elements beyond Kr have scalar-relativistic core potentials, and lighter ones no relativity.", "search": "The learned potential OrbMol-v2 searched each molecule's shapes, conformers and spins. It sought the path from random guesses with the bonds half made, and by drawing the free molecules together, and followed each saddle down on both sides. Isomers of one complex are taken to interconvert freely.", "structures": "The lowest few forms of each molecule and the lowest path's saddles were relaxed in ωB97X-D3(BJ), in def2-TZVP with def2-SVP on C and H. So were that path's intermediates, and the reactants' complex and the deepest one where the potential binds them by over 34 kJ/mol, in one whole spin. That functional also gave the harmonic vibrations (by finite differences), the dipoles, the Mayer bond orders and the Hirshfeld charges, whose free atoms are spherical, spin-restricted Hartree–Fock ones.", "energies": "Single points on those structures in def2-TZVPD, with no counterpoise correction. ωB97M-V is the main method, and each molecule has the spin that is lowest in it. Open shells are unrestricted, and so is a singlet saddle, pair's complex or molecule with a partly filled d shell, where ωB97X-D3(BJ) finds that lower. Those states were tested for stability only in that functional, from which the others start. The d⁰ molecules of Cr, Ru and Os were tested too, unless a doubt says otherwise, but are taken as open shells only where all four functionals prefer that by 8 kJ/mol or more, since exact exchange favours it. Other singlet molecules are restricted and untested. r²SCAN has no exact exchange, and usually puts barriers too low. Spin–orbit coupling is left out, but for the levels of free O, OH and halogen atoms, which are from separate first-order PBE0 runs in our DFT code.", "thermal_terms": "Ideal gases at 1 bar, of rigid rotors with unscaled harmonic vibrations, each in one conformer. The entropy of modes under about 100 cm⁻¹ is damped by Grimme's formula. All the methods share these terms.", "rates": "Transition-state theory from the free reactants over each saddle, with Eckart's tunnelling. That is in series with their meeting, as hard spheres 5 Å across, and with the products' parting, by detailed balance with such a meeting (or for a single product, with its falling apart at kT/h). They're forward rates, in the limit of high pressure, with any complex in a steady state. An error of 10 kJ/mol changes one eightfold at 300 °C. The shared entropies' error can be tenfold too, and isn't in the spread."}, "known_errors": ["Against measurements on small molecules, ωB97M-V missed three of our five marks. Its reaction enthalpies are off by 7 kJ/mol on average (8%) in 27 cases with no transition metal, which passed, and by 20 (24%) in 14 with one, which missed. Its 16 rates of abstraction are off threefold on average, which passed. Its 12 other rates are off twentyfold, and their changes between like cases by 106%, which missed. The worst are its only two of transition metals: Ti(NMe2)4 with NH3 is ten million times too slow, for no known reason, and Fe(CO)4 with H2, which changes spin, 20,000 times too fast. Its 20 activation energies are off by 7 kJ/mol (42%), which missed. In that order CCSD(T), which lacks that Ti case, is off by 6%, 16%, elevenfold, eightfold and 21%. Four more cases have no calculated rate. Nearly all the rates are of silanes and germanes, and none is of Mo, W, Ru, Rh or Ir, nor of an exchange between centres, a silylation, an addition to an oxo or a transfer of O.", "In 47 random cases with a rate, most of them small, a separate search from other random starts gave one over ten times higher in 1 (2%), by 300,000 times, and over ten times lower in 2.", "DFT refines only the potential's lowest saddle for a stage, unless that fails. ", "No site's model was checked against a measurement on a surface. So a small difference between two sites may be chance."], "molecules": {"Ru(C2H5)Cp(CO)2": {"spin": "singlet", "reacting_bonds": ["Ru–C 2.13 Å, order 0.91"], "charges_e": ["Ru +0.33"], "dipole_D": 2.94, "symmetry_number": 1}, "SiH(OSiH3)3": {"spin": "singlet", "reacting_bonds": ["H–Si 1.47 Å, order 0.97"], "dipole_D": 0.9, "symmetry_number": 3}, "Ru(Si(OSiH3)3)Cp(CO)2": {"spin": "singlet", "reacting_bonds": ["Ru–Si 2.31 Å, order 0.93"], "charges_e": ["Ru +0.26"], "dipole_D": 3.87, "symmetry_number": 1}, "C2H6": {"spin": "singlet", "reacting_bonds": ["H–C 1.10 Å, order 0.98"], "dipole_D": 0.0, "symmetry_number": 6}}, "reaction_enthalpy_at_298_K_kJ_mol": {"ωB97M-V": -145.1, "PW6B95-D3(BJ)": -144.6, "PBE0-D3(BJ)": -148.1, "r²SCAN-D4": -137.9, "range": "10.2 kJ/mol, 7% of their mean size", "signs": "agree"}, "of_which_zero_point_kJ_mol": 3.6, "reaction_entropy_at_298_K_J_mol_K": -34.7, "ωB97M-V_reaction_free_energy_at_1_bar_kJ_mol": {"100 °C": -131.7, "200 °C": -127.4, "300 °C": -123.1, "400 °C": -118.5}, "paths": [{"whole_spin": "singlet", "tries": 224, "path": "The lowest that one search found. A lower one may exist.", "another_search": "Those tries were in two searches, and the other's path is 4.5 powers of ten slower at 300 °C in ωB97M-V.", "stages": [{"saddle_between": "the reactants' complex and the products' complex, by descents on the potential, whose saddle is like this one", "imaginary_mode_cm-1": "715i", "enthalpy_over_the_free_reactants_at_298_K_kJ_mol": {"ωB97M-V": 114.2, "PW6B95-D3(BJ)": 115.8, "PBE0-D3(BJ)": 101.2, "r²SCAN-D4": 100.1, "range": "15.7 kJ/mol, 15% of their mean size", "signs": "agree"}, "of_which_zero_point_kJ_mol": -6.3, "entropy_at_298_K_J_mol_K": -185.5, "parting": ["Ru–C 2.20 Å, order 0.74", "H–Si 2.19 Å, order 0.10"], "forming": ["Ru–Si 2.29 Å, order 1.03", "H–C 1.55 Å, order 0.28"], "other_bonds_between_the_two": ["Ru–H 1.59 Å, order 0.57"], "charge_on_the_first_reactants_atoms_e": 0.17, "structure_Å": "Ru 0.00 0.00 0.00; C 1.95 -1.03 -0.04; H 2.64 -0.73 0.76; H 1.49 -1.98 0.27; C 2.71 -1.20 -1.35; H 2.08 -1.62 -2.14; H 3.11 -0.24 -1.72; H 3.57 -1.88 -1.21; C -1.91 -1.60 1.78; H -1.66 -2.54 2.26; C -2.33 -0.40 2.44; H -2.39 -0.27 3.52; C -2.51 0.58 1.48; H -2.79 1.62 1.66; C -2.23 0.02 0.17; H -2.67 0.42 -0.74; C -1.91 -1.37 0.39; H -1.85 -2.14 -0.38; C -0.23 -0.26 -1.89; O -0.37 -0.39 -3.01; C 0.32 0.47 1.89; O 0.62 0.77 2.94; Si -2.13 3.29 -2.03; H -3.39 3.92 -1.57; H -2.44 2.02 -2.74; H -1.43 4.20 -2.98; O -1.19 3.00 -0.72; Si 0.25 2.22 -0.52; H 1.51 0.45 -0.21; O 1.09 2.45 -1.92; Si 1.90 3.77 -2.50; H 3.33 3.68 -2.10; H 1.80 3.77 -3.97; H 1.32 5.02 -1.95; O 1.02 3.09 0.64; Si 0.46 4.28 1.64; H 1.55 4.61 2.59; H -0.73 3.80 2.39; H 0.09 5.49 0.86"}]}], "rates": {"°C": [100, 200, 300, 400], "log10_rate_constant_cm3_per_molecule_and_s": {"ωB97M-V": [-32.0, -28.6, -26.3, -24.7], "PW6B95-D3(BJ)": [-32.3, -28.8, -26.5, -24.8], "PBE0-D3(BJ)": [-30.2, -27.2, -25.2, -23.7], "r²SCAN-D4": [-30.1, -27.1, -25.1, -23.6], "range": [2.2, 1.7, 1.4, 1.2]}, "ωB97M-V_log10_chance_per_collision": [-22.4, -19.0, -16.8, -15.2], "ωB97M-V_limited_at_300_°C_by": "a saddle", "ωB97M-V_tunnelling_factor_at_the_highest_saddle": [1.4, 1.2, 1.2, 1.1]}, "doubts": ["Some of these results are doubtful; see the notes after them."], "notes_on_the_results": {"doubts": ["On the potential the singlet saddle's descent towards the products stops in a strained form, about 222 kJ/mol over them. The way between the two wasn't sought, so the barrier may be higher.", "On the potential the singlet saddle's descent towards the reactants stops in a strained form, about 105 kJ/mol over them. The way between the two wasn't sought, so the barrier may be higher.", "Only one of the two searches found the lowest saddle, and it found no other near it. So this pair's saddles are easily missed, and a far lower one may exist."]}, "run_times": ["search over shapes, conformers and spins, with the learned potential OrbMol-v2, 3 runs (8 to 22 atoms): 12 to 219 s each on 4 vCPUs (AMD EPYC).", "ωB97X-D3(BJ) relaxations and vibrations, and single points in four functionals, in PySCF, 2 runs (17 to 22 atoms): 1,118 to 4,046 s each on 8 vCPUs (AMD EPYC).", "search over shapes, conformers and spins, with the learned potential OrbMol-v2 (31 atoms): 294 s on 16 vCPUs (AMD EPYC).", "ωB97X-D3(BJ) relaxations and vibrations, and single points in four functionals, in PySCF (31 atoms): 10,538 s on 32 vCPUs (AMD EPYC).", "ωB97X-D3(BJ) relaxations and vibrations, and single points in four functionals, in PySCF (8 atoms): 34 s on 4 vCPUs (AMD EPYC).", "search for a reaction's path, with the learned potential OrbMol-v2, 2 runs (39 atoms): 1,772 to 2,067 s each on 16 vCPUs (Intel Xeon).", "ωB97X-D3(BJ) saddle search and vibrations, and single points in four functionals, in PySCF, 2 runs (39 atoms): 11,627 to 13,341 s each on 32 vCPUs (AMD EPYC)."]}